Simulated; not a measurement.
{"material": "amorphous Si₅₁La₃₆Al₁₃ oxynitride with 21% N", "family": "silicate, aluminate and oxynitride glasses", "design": {"Al": 13, "Mg": 0, "Sr": 0, "La": 36, "Y": 0, "Sc": 0, "Ta": 0, "Ti": 0, "nitrogen": 21}, "nominal_atomic_percent": {"Si": 19.7, "La": 13.91, "Al": 5.02, "O": 48.48, "N": 12.89}, "method": "One small cell of this glass, which a learned potential quenched from the melt. r²SCAN in the DFT code relaxed the atoms without spin, in a cell whose volume the potential had set, and HSE06 was run on the result. A gap lies between a cell's highest filled and lowest empty levels at Γ, so tail and defect states count. The formation energy is from the elements' crystals and O₂ and N₂ molecules, with no correction. The quench is many orders of magnitude faster than any real melt's, and the glass has no hydrogen or pores, so a deposited film may be denser or lighter. This composition may crystallise, unmix or lose nitrogen when it is really melted.", "check_against_measurements": "None of these values has been checked against measurements.", "atoms_in_the_cell": {"Al": 4, "La": 10, "N": 10, "O": 38, "Si": 16}, "shows_crystalline_order": false, "formation_energy_ev_per_atom": -2.818, "r2scan_gap_ev": 3.324, "hse06_gap_ev": 4.61, "relaxation": {"converged": true, "steps": 12, "energy_change_ev": -0.146, "largest_force_left_ev_per_angstrom": 0.05}, "structure_from_the_learned_potential": {"cubic_cell_side_angstrom": 10.266, "positions_angstrom": {"Al": [[2.713, 9.765, 6.486], [0.773, 1.411, 4.826], [0.823, 4.514, 6.216], [6.86, 6.447, 1.756]], "La": [[5.298, 8.696, 8.373], [1.973, 6.031, 9.844], [4.02, 6.611, 3.388], [9.058, 0.914, 1.123], [4.942, 4.917, 6.834], [8.54, 1.049, 7.73], [7.445, 9.192, 4.36], [4.917, 1.986, 10.197], [6.102, 2.307, 3.616], [8.929, 7.779, 9.882]], "N": [[1.044, 5.828, 4.867], [1.477, 6.926, 2.121], [6.095, 4.258, 9.361], [0.544, 0.915, 9.311], [7.177, 5.646, 6.185], [1.103, 8.402, 10.147], [6.835, 0.942, 5.463], [8.895, 7.965, 5.893], [1.58, 8.508, 5.778], [4.62, 2.47, 6.36]], "O": [[0.196, 3.115, 5.01], [5.281, 8.572, 2.843], [7.88, 5.345, 0.903], [7.381, 7.398, 8.267], [9.954, 3.781, 7.42], [5.251, 5.94, 1.265], [1.012, 3.544, 9.712], [1.462, 6.098, 7.346], [6.296, 8.184, 6.153], [7.018, 8.05, 1.062], [2.712, 4.855, 2.98], [4.251, 1.35, 2.47], [3.614, 4.29, 10.247], [9.151, 2.033, 3.132], [5.158, 9.794, 0.29], [0.034, 4.528, 2.724], [1.65, 1.35, 3.346], [8.064, 4.098, 4.101], [8.193, 10.115, 9.552], [9.94, 5.655, 9.408], [8.653, 3.249, 9.639], [2.078, 1.182, 6.126], [2.493, 1.672, 0.751], [7.152, 6.539, 3.474], [2.4, 3.796, 6.55], [3.574, 6.665, 5.771], [2.604, 9.527, 8.235], [6.039, 0.872, 8.092], [9.94, 0.176, 5.526], [5.551, 4.686, 4.317], [4.427, 10.027, 6.381], [9.921, 9.134, 1.973], [2.923, 2.098, 8.5], [6.972, 0.174, 2.218], [2.383, 9.559, 2.007], [10.223, 9.183, 7.825], [6.884, 2.812, 1.21], [4.412, 6.436, 9.006]], "Si": [[1.137, 9.604, 8.965], [1.261, 5.571, 3.178], [3.026, 2.369, 6.843], [9.524, 3.487, 3.687], [7.06, 5.31, 4.569], [10.227, 8.9, 6.164], [7.363, 3.988, 0.167], [5.998, 9.28, 1.575], [1.699, 2.056, 9.633], [5.517, 1.036, 6.514], [2.709, 0.892, 2.241], [9.901, 4.121, 8.977], [1.136, 8.512, 1.617], [7.56, 7.226, 6.637], [1.932, 6.825, 5.939], [4.908, 5.244, 10.057]]}}, "structure_relaxed_by_dft": {"cubic_cell_side_angstrom": 10.266, "positions_angstrom": {"Al": [[2.675, 9.813, 6.451], [0.643, 1.438, 4.682], [0.826, 4.563, 6.272], [6.857, 6.452, 1.758]], "La": [[5.247, 8.668, 8.328], [1.975, 5.996, 9.929], [4.028, 6.635, 3.422], [9.024, 0.982, 1.117], [4.956, 4.926, 6.83], [8.55, 1.009, 7.686], [7.424, 9.187, 4.345], [4.93, 1.958, 10.172], [5.975, 2.325, 3.649], [8.92, 7.798, 9.849]], "N": [[1.039, 5.847, 4.891], [1.445, 6.978, 2.166], [6.103, 4.235, 9.375], [0.566, 0.88, 9.326], [7.247, 5.602, 6.175], [1.099, 8.363, 10.121], [6.812, 0.953, 5.453], [8.871, 7.984, 5.907], [1.575, 8.521, 5.756], [4.588, 2.457, 6.305]], "O": [[0.219, 3.183, 5.082], [5.294, 8.598, 2.826], [7.888, 5.35, 0.914], [7.336, 7.386, 8.253], [9.932, 3.8, 7.455], [5.25, 5.93, 1.269], [1.012, 3.515, 9.731], [1.434, 6.135, 7.377], [6.259, 8.106, 6.114], [7.064, 8.058, 1.08], [2.707, 4.903, 2.96], [4.293, 1.295, 2.379], [3.635, 4.253, 0.005], [9.434, 1.946, 3.297], [5.191, 9.758, 0.25], [0.029, 4.544, 2.762], [1.786, 1.377, 3.383], [8.038, 4.015, 4.044], [8.173, 10.148, 9.535], [9.941, 5.643, 9.455], [8.665, 3.243, 9.684], [2.02, 1.218, 6.114], [2.51, 1.696, 0.733], [7.155, 6.506, 3.478], [2.416, 3.854, 6.619], [3.567, 6.666, 5.822], [2.612, 9.522, 8.203], [6.002, 0.856, 8.069], [9.911, 0.162, 5.492], [5.567, 4.66, 4.36], [4.401, 10.016, 6.343], [9.918, 9.22, 1.901], [2.936, 2.085, 8.482], [6.981, 0.196, 2.204], [2.373, 9.581, 1.96], [10.222, 9.18, 7.817], [6.91, 2.81, 1.243], [4.404, 6.407, 9.024]], "Si": [[1.152, 9.576, 8.952], [1.254, 5.604, 3.202], [2.989, 2.389, 6.813], [9.561, 3.498, 3.747], [7.088, 5.275, 4.561], [10.221, 8.903, 6.148], [7.367, 3.991, 0.192], [6.019, 9.291, 1.558], [1.712, 2.034, 9.609], [5.485, 1.027, 6.496], [2.731, 0.889, 2.203], [9.907, 4.115, 9.015], [1.122, 8.539, 1.588], [7.552, 7.2, 6.63], [1.921, 6.84, 5.972], [4.91, 5.219, 10.07]]}}, "run_times": ["a learned potential's quench at 7 K/ps in LAMMPS, 4 melts to a run, 4 runs (399 to 401 atoms): 3,533 to 4,432 s each on 4 vCPUs (AMD EPYC).", "a learned potential's quench of 6 small cells in LAMMPS (80 atoms): 250 s on 4 vCPUs (AMD EPYC).", "r²SCAN relaxation, 6 runs (78 to 83 atoms): 50 to 83 s each on 16 vCPUs (Intel Xeon).", "r²SCAN single point, 6 runs (78 to 83 atoms): 6 to 21 s each on 16 vCPUs (AMD EPYC, Intel Xeon).", "HSE06 single point, 6 runs (78 to 83 atoms): 15 to 74 s each on 16 vCPUs (AMD EPYC, Intel Xeon)."]}